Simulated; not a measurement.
{"reaction": "GeH4 + PH3 → GeH3PH2 + H2", "what": "Protolysis in the gas: the PH2 of PH3 takes the place of H on Ge, and that leaves with its H.", "about": "One reaction of two uncharged molecules in the gas. The first is a precursor for atomic layer or chemical vapour deposition, a fragment of one or the product of its earlier exchanges, and the other a co-reactant, etchant, by-product or radical that it may meet. Such reactions run where doses overlap, and are only analogues of those on a surface. The reaction was listed by rule, so the same pair may react faster in another way, and its molecules may never have been made. Each is taken as a monomer, though some, such as BH3 and many of Al's, dimerise. Formulas show which atoms are joined, and no multiple bonds.", "method": {"program": "PySCF 2.15.1, in Gaussian basis sets with density fitting. Elements beyond Kr have scalar-relativistic core potentials, and lighter ones no relativity.", "search": "The learned potential OrbMol-v2 searched each molecule's shapes, conformers and spins. It sought the path from random guesses with the bonds half made, and by drawing the free molecules together, and followed each saddle down on both sides. Isomers of one complex are taken to interconvert freely.", "structures": "The lowest few forms of each molecule and the lowest path's saddles were relaxed in ωB97X-D3(BJ), in def2-TZVP with def2-SVP on C and H. So were that path's intermediates, and the reactants' complex and the deepest one where the potential binds them by over 34 kJ/mol, in one whole spin. That functional also gave the harmonic vibrations (by finite differences), the dipoles, the Mayer bond orders and the Hirshfeld charges, whose free atoms are spherical, spin-restricted Hartree–Fock ones.", "energies": "Single points on those structures in def2-TZVPD, with no counterpoise correction. ωB97M-V is the main method, and each molecule has the spin that is lowest in it. Open shells are unrestricted, and so is a singlet saddle, pair's complex or molecule with a partly filled d shell, where ωB97X-D3(BJ) finds that lower. Those states were tested for stability only in that functional, from which the others start. The d⁰ molecules of Cr, Ru and Os were tested too, unless a doubt says otherwise, but are taken as open shells only where all four functionals prefer that by 8 kJ/mol or more, since exact exchange favours it. Other singlet molecules are restricted and untested. r²SCAN has no exact exchange, and usually puts barriers too low. Spin–orbit coupling is left out, but for the levels of free O, OH and halogen atoms, which are from separate first-order PBE0 runs in our DFT code.", "CCSD(T)": "On restricted Hartree–Fock orbitals with a frozen core, in def2-TZVPP, plus MP2's change on going to def2-QZVPP. It isn't extrapolated to a complete basis. Transition metals' outer s and p shells, and the d shells of Ga to Br and In to I, are correlated in these valence bases with no counterpoise correction, which overbinds their saddles and complexes (by up to 26 kJ/mol, or 39%, in a few tests in MP2).", "thermal_terms": "Ideal gases at 1 bar, of rigid rotors with unscaled harmonic vibrations, each in one conformer. The entropy of modes under about 100 cm⁻¹ is damped by Grimme's formula. All the methods share these terms.", "rates": "Transition-state theory from the free reactants over each saddle, with Eckart's tunnelling. That is in series with their meeting, as hard spheres 5 Å across, and with the products' parting, by detailed balance with such a meeting (or for a single product, with its falling apart at kT/h). They're forward rates, in the limit of high pressure, with any complex in a steady state. An error of 10 kJ/mol changes one eightfold at 300 °C. The shared entropies' error can be tenfold too, and isn't in the spread."}, "known_errors": ["Against measurements on small molecules, ωB97M-V missed three of our five marks. Its reaction enthalpies are off by 7 kJ/mol on average (8%) in 27 cases with no transition metal, which passed, and by 20 (24%) in 14 with one, which missed. Its 16 rates of abstraction are off threefold on average, which passed. Its 12 other rates are off twentyfold, and their changes between like cases by 106%, which missed. The worst are its only two of transition metals: Ti(NMe2)4 with NH3 is ten million times too slow, for no known reason, and Fe(CO)4 with H2, which changes spin, 20,000 times too fast. Its 20 activation energies are off by 7 kJ/mol (42%), which missed. In that order CCSD(T), which lacks that Ti case, is off by 6%, 16%, elevenfold, eightfold and 21%. Four more cases have no calculated rate. Nearly all the rates are of silanes and germanes, and none is of Mo, W, Ru, Rh or Ir, nor of an exchange between centres, a silylation, an addition to an oxo or a transfer of O.", "In 47 random cases with a rate, most of them small, a separate search from other random starts gave one over ten times higher in 1 (2%), by 300,000 times, and over ten times lower in 2.", "DFT refines only the potential's lowest saddle for a stage, unless that fails. "], "molecules": {"GeH4": {"spin": "singlet", "reacting_bonds": ["Ge–H 1.53 Å, order 0.96"], "charges_e": ["Ge +0.24"], "dipole_D": 0.0, "symmetry_number": 12}, "PH3": {"spin": "singlet", "reacting_bonds": ["H–P 1.42 Å, order 0.98"], "dipole_D": 0.72, "symmetry_number": 3}, "GeH3PH2": {"spin": "singlet", "reacting_bonds": ["Ge–P 2.31 Å, order 1.02"], "charges_e": ["Ge +0.22"], "dipole_D": 0.74, "symmetry_number": 1}, "H2": {"spin": "singlet", "reacting_bonds": ["H–H 0.76 Å, order 1.00"], "dipole_D": 0.0, "symmetry_number": 2}}, "reaction_enthalpy_at_298_K_kJ_mol": {"ωB97M-V": -5.0, "PW6B95-D3(BJ)": -9.2, "PBE0-D3(BJ)": -11.4, "r²SCAN-D4": -12.2, "CCSD(T)": -6.9, "range": "7.2 kJ/mol, 81% of their mean size", "signs": "agree"}, "of_which_zero_point_kJ_mol": -7.8, "reaction_entropy_at_298_K_J_mol_K": -4.4, "ωB97M-V_reaction_free_energy_at_1_bar_kJ_mol": {"100 °C": -3.5, "200 °C": -3.7, "300 °C": -4.3, "400 °C": -5.2}, "paths": [{"whole_spin": "singlet", "tries": 192, "path": "The lowest found. A lower one may exist.", "stages": [{"saddle_between": "the reactants' complex and the products' complex, by descents in DFT", "imaginary_mode_cm-1": "1678i", "enthalpy_over_the_free_reactants_at_298_K_kJ_mol": {"ωB97M-V": 258.6, "PW6B95-D3(BJ)": 242.8, "PBE0-D3(BJ)": 226.8, "r²SCAN-D4": 225.1, "CCSD(T)": 260.3, "range": "35.2 kJ/mol, 15% of their mean size", "signs": "agree"}, "of_which_zero_point_kJ_mol": -1.7, "entropy_at_298_K_J_mol_K": -120.0, "parting": ["Ge–H 1.89 Å, order 0.43", "H–P 1.59 Å, order 0.64"], "forming": ["Ge–P 2.54 Å, order 0.71", "H–H 1.12 Å, order 0.33"], "charge_on_the_first_reactants_atoms_e": -0.05, "structure_Å": "Ge 0.00 0.00 0.00; H -1.45 -0.09 -0.53; H 0.84 0.29 -1.26; H 1.48 -0.93 0.72; H 0.07 1.15 1.02; P -0.21 -2.11 1.40; H 0.22 -2.83 0.27; H 1.31 -1.67 1.54; H -1.16 -3.13 1.81"}]}], "rates": {"°C": [100, 200, 300, 400], "log10_rate_constant_cm3_per_molecule_and_s": {"ωB97M-V": [-47.5, -40.4, -35.5, -31.9], "PW6B95-D3(BJ)": [-45.3, -38.6, -34.0, -30.7], "PBE0-D3(BJ)": [-43.1, -36.9, -32.6, -29.4], "r²SCAN-D4": [-42.9, -36.7, -32.4, -29.3], "CCSD(T)": [-47.8, -40.6, -35.6, -32.0], "range": [4.9, 3.9, 3.2, 2.7]}, "ωB97M-V_log10_chance_per_collision": [-38.2, -31.1, -26.2, -22.7], "ωB97M-V_limited_at_300_°C_by": "a saddle", "ωB97M-V_tunnelling_factor_at_the_highest_saddle": [22.0, 4.1, 2.4, 1.8]}, "run_times": ["search over shapes, conformers and spins, with the learned potential OrbMol-v2, 4 runs (2 to 7 atoms): 10 to 24 s each on 4 vCPUs (AMD EPYC, Intel Xeon).", "ωB97X-D3(BJ) relaxations and vibrations, and single points in four functionals, in PySCF, 4 runs (2 to 7 atoms): 8 to 138 s each on 4 vCPUs (AMD EPYC).", "search for a reaction's path, with the learned potential OrbMol-v2, 2 runs (9 atoms): 169 to 318 s each on 16 vCPUs (AMD EPYC).", "ωB97X-D3(BJ) saddle search and vibrations, and single points in four functionals, in PySCF (9 atoms): 394 s on 4 vCPUs (AMD EPYC).", "CCSD(T) in a triple-zeta basis, and MP2 in that and a quadruple-zeta one, in PySCF (9 atoms): 103 s on 8 vCPUs (AMD EPYC).", "CCSD(T) in a triple-zeta basis, and MP2 in that and a quadruple-zeta one, in PySCF, 4 runs (2 to 7 atoms): 4 to 67 s each on 4 vCPUs (AMD EPYC)."]}